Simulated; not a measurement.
{"series": "Wet etching by HF with HCl, with 3 further water molecules: Si(SiH₃)–SiH₃, with OH or F on the centre", "what_changes": "the number of F groups on the centre", "about": "These values are gathered from the members' own records, and the series may have further members that aren't given here. A pair of members is compared in the methods that have both. The methods disagree on it if two put it in opposite orders, each by more than any stated margin, and it's otherwise too close to tell if one is within that margin. Signs are counted likewise. A percentage is null where the mean size is within the margin. Agreement between methods doesn't show that they're right.", "quantities": [{"quantity": "the free-energy barrier at 25 °C, in kJ/mol, as the largest rise from the separate reactants, their complex or an intermediate", "methods_and_checks": ["Each cluster is a free molecule, whose name gives the bond that breaks after a dash, or as atoms 1 and 2 of its SMILES, and one step's rate isn't a film's etch rate. The functionals' values are def2-TZVPD single points by PySCF 2.15.1, in SMD water unless another continuum is named, on B3LYP-D4's structures, which a learned potential proposed, and with B3LYP-D4's vibrations. Any CCSD(T) is Psi4 1.11's DLPNO, with MP2's correction to the basis limit and ωB97M-V's solvation. The separate reactants are the cluster alone, and the etchant with its waters, each at 1 mol/L but for water, which is pure. Every method's barrier is along the path whose top is the lowest found by ωB97M-V, though it may start from a minimum beside that path, and every method's highest free energy is on that same path, which needn't be the lowest by the other methods. These calculations missed their check against measurements. ωB97M-V's barriers are 13 kJ/mol (17%) off on average for molecules in water, and order 49 of 53 clearly different pairs rightly, but its differences are about as far off as the measured ones are large. Against films' etch rates it's 27 kJ/mol (30%) off for Si, Ge and their compounds, and 44 (54%) too low for metals' oxides. It orders only 24 of 35 clear pairs of films rightly, and wrongly makes nitride faster than silica in dilute HF, and Ge slower than Si in H₂O₂.", "The etchant's parts start together, and the cost of bringing them together from a dilute bath is left out."], "members": [{"member": "Si(SiH₃)(OH)₂–SiH₃", "note": "Associative. Its zero leaves out the coming together of Cl⁻, H₃O⁺ and HF from a dilute bath, whose free energy is +45 kJ/mol by ωB97M-V at 1 mol/L, from three waters round each.", "ωB97M-V": 84.6, "PBE0-D3(BJ)": 92.0, "r²SCAN-D4": 87.0, "LC-ωPBE-D3(BJ)": 107.9, "CCSD(T)": 90.1, "ωB97M-V in C-PCM": 102.1}, {"member": "Si(SiH₃)F₂–SiH₃", "note": "Associative. Its zero leaves out the coming together of Cl⁻, H₃O⁺ and HF from a dilute bath, whose free energy is +45 kJ/mol by ωB97M-V at 1 mol/L, from three waters round each.", "ωB97M-V": 104.9, "PBE0-D3(BJ)": 111.5, "r²SCAN-D4": 104.4, "LC-ωPBE-D3(BJ)": 123.1, "CCSD(T)": 112.8, "ωB97M-V in C-PCM": 129.6}], "agreement": {"margin": 4.0, "all methods": {"on_each_member's_sign": {"agree": 2, "disagree": 0}, "on_each_pair's_order": {"agree": 1, "disagree": 0}}, "PBE0-D3(BJ) against ωB97M-V": {"on_each_member's_sign": {"agree": 2, "disagree": 0}, "on_each_pair's_order": {"agree": 1, "disagree": 0}, "mean_difference": 7.0, "mean_absolute_difference_as_percent_of_the_mean_size": 7.4, "mean_absolute_difference_in_changes_between_members_as_percent_of_their_mean_size": 3.9}, "r²SCAN-D4 against ωB97M-V": {"on_each_member's_sign": {"agree": 2, "disagree": 0}, "on_each_pair's_order": {"agree": 1, "disagree": 0}, "mean_difference": 0.95, "mean_absolute_difference_as_percent_of_the_mean_size": 1.5, "mean_absolute_difference_in_changes_between_members_as_percent_of_their_mean_size": 14.3}, "LC-ωPBE-D3(BJ) against ωB97M-V": {"on_each_member's_sign": {"agree": 2, "disagree": 0}, "on_each_pair's_order": {"agree": 1, "disagree": 0}, "mean_difference": 20.8, "mean_absolute_difference_as_percent_of_the_mean_size": 21.9, "mean_absolute_difference_in_changes_between_members_as_percent_of_their_mean_size": 25.1}, "CCSD(T) against ωB97M-V": {"on_each_member's_sign": {"agree": 2, "disagree": 0}, "on_each_pair's_order": {"agree": 1, "disagree": 0}, "mean_difference": 6.7, "mean_absolute_difference_as_percent_of_the_mean_size": 7.1, "mean_absolute_difference_in_changes_between_members_as_percent_of_their_mean_size": 11.8}, "ωB97M-V in C-PCM against ωB97M-V": {"on_each_member's_sign": {"agree": 2, "disagree": 0}, "on_each_pair's_order": {"agree": 1, "disagree": 0}, "mean_difference": 21.1, "mean_absolute_difference_as_percent_of_the_mean_size": 22.3, "mean_absolute_difference_in_changes_between_members_as_percent_of_their_mean_size": 35.5}}}, {"quantity": "the path's highest free energy above the separate reactants at 25 °C, in kJ/mol", "methods_and_checks": ["Each cluster is a free molecule, whose name gives the bond that breaks after a dash, or as atoms 1 and 2 of its SMILES, and one step's rate isn't a film's etch rate. The functionals' values are def2-TZVPD single points by PySCF 2.15.1, in SMD water unless another continuum is named, on B3LYP-D4's structures, which a learned potential proposed, and with B3LYP-D4's vibrations. Any CCSD(T) is Psi4 1.11's DLPNO, with MP2's correction to the basis limit and ωB97M-V's solvation. The separate reactants are the cluster alone, and the etchant with its waters, each at 1 mol/L but for water, which is pure. Every method's barrier is along the path whose top is the lowest found by ωB97M-V, though it may start from a minimum beside that path, and every method's highest free energy is on that same path, which needn't be the lowest by the other methods. These calculations missed their check against measurements. ωB97M-V's barriers are 13 kJ/mol (17%) off on average for molecules in water, and order 49 of 53 clearly different pairs rightly, but its differences are about as far off as the measured ones are large. Against films' etch rates it's 27 kJ/mol (30%) off for Si, Ge and their compounds, and 44 (54%) too low for metals' oxides. It orders only 24 of 35 clear pairs of films rightly, and wrongly makes nitride faster than silica in dilute HF, and Ge slower than Si in H₂O₂.", "The etchant's parts start together, and the cost of bringing them together from a dilute bath is left out."], "members": [{"member": "Si(SiH₃)(OH)₂–SiH₃", "ωB97M-V": 84.6, "PBE0-D3(BJ)": 92.0, "r²SCAN-D4": 87.0, "LC-ωPBE-D3(BJ)": 107.9, "CCSD(T)": 90.1, "ωB97M-V in C-PCM": 102.1}, {"member": "Si(SiH₃)F₂–SiH₃", "ωB97M-V": 104.9, "PBE0-D3(BJ)": 111.5, "r²SCAN-D4": 104.4, "LC-ωPBE-D3(BJ)": 123.1, "CCSD(T)": 112.8, "ωB97M-V in C-PCM": 129.6}], "agreement": {"margin": 4.0, "all methods": {"on_each_member's_sign": {"agree": 2, "disagree": 0}, "on_each_pair's_order": {"agree": 1, "disagree": 0}}, "PBE0-D3(BJ) against ωB97M-V": {"on_each_member's_sign": {"agree": 2, "disagree": 0}, "on_each_pair's_order": {"agree": 1, "disagree": 0}, "mean_difference": 7.0, "mean_absolute_difference_as_percent_of_the_mean_size": 7.4, "mean_absolute_difference_in_changes_between_members_as_percent_of_their_mean_size": 3.9}, "r²SCAN-D4 against ωB97M-V": {"on_each_member's_sign": {"agree": 2, "disagree": 0}, "on_each_pair's_order": {"agree": 1, "disagree": 0}, "mean_difference": 0.95, "mean_absolute_difference_as_percent_of_the_mean_size": 1.5, "mean_absolute_difference_in_changes_between_members_as_percent_of_their_mean_size": 14.3}, "LC-ωPBE-D3(BJ) against ωB97M-V": {"on_each_member's_sign": {"agree": 2, "disagree": 0}, "on_each_pair's_order": {"agree": 1, "disagree": 0}, "mean_difference": 20.8, "mean_absolute_difference_as_percent_of_the_mean_size": 21.9, "mean_absolute_difference_in_changes_between_members_as_percent_of_their_mean_size": 25.1}, "CCSD(T) against ωB97M-V": {"on_each_member's_sign": {"agree": 2, "disagree": 0}, "on_each_pair's_order": {"agree": 1, "disagree": 0}, "mean_difference": 6.7, "mean_absolute_difference_as_percent_of_the_mean_size": 7.1, "mean_absolute_difference_in_changes_between_members_as_percent_of_their_mean_size": 11.8}, "ωB97M-V in C-PCM against ωB97M-V": {"on_each_member's_sign": {"agree": 2, "disagree": 0}, "on_each_pair's_order": {"agree": 1, "disagree": 0}, "mean_difference": 21.1, "mean_absolute_difference_as_percent_of_the_mean_size": 22.3, "mean_absolute_difference_in_changes_between_members_as_percent_of_their_mean_size": 35.5}}}]}